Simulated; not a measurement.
{"reaction": "WOF4 + H2S → W(OH)(SH)F4", "what": "Addition in the gas: the H–SH bond of H2S adds across W=O, with SH going to W.", "about": "One reaction of two uncharged molecules in the gas. The first is a precursor for atomic layer or chemical vapour deposition, a fragment of one or the product of its earlier exchanges, and the other a co-reactant, etchant, by-product or radical that it may meet. Such reactions run where doses overlap, and are only analogues of those on a surface. The reaction was listed by rule, so the same pair may react faster in another way, and its molecules may never have been made. Each is taken as a monomer, though some, such as BH3 and many of Al's, dimerise. Formulas show which atoms are joined, and no multiple bonds.", "method": {"program": "PySCF 2.15.1, in Gaussian basis sets with density fitting. Elements beyond Kr have scalar-relativistic core potentials, and lighter ones no relativity.", "search": "The learned potential OrbMol-v2 searched each molecule's shapes, conformers and spins. It sought the path from random guesses with the bonds half made, and by drawing the free molecules together, and followed each saddle down on both sides. Isomers of one complex are taken to interconvert freely.", "structures": "The lowest few forms of each molecule and the lowest path's saddles were relaxed in ωB97X-D3(BJ), in def2-TZVP with def2-SVP on C and H. So were that path's intermediates, and the reactants' complex and the deepest one where the potential binds them by over 34 kJ/mol, in one whole spin. That functional also gave the harmonic vibrations (by finite differences), the dipoles, the Mayer bond orders and the Hirshfeld charges, whose free atoms are spherical, spin-restricted Hartree–Fock ones.", "energies": "Single points on those structures in def2-TZVPD, with no counterpoise correction. ωB97M-V is the main method, and each molecule has the spin that is lowest in it. Open shells are unrestricted, and so is a singlet saddle, pair's complex or molecule with a partly filled d shell, where ωB97X-D3(BJ) finds that lower. Those states were tested for stability only in that functional, from which the others start. The d⁰ molecules of Cr, Ru and Os were tested too, unless a doubt says otherwise, but are taken as open shells only where all four functionals prefer that by 8 kJ/mol or more, since exact exchange favours it. Other singlet molecules are restricted and untested. r²SCAN has no exact exchange, and usually puts barriers too low. Spin–orbit coupling is left out, but for the levels of free O, OH and halogen atoms, which are from separate first-order PBE0 runs in our DFT code.", "CCSD(T)": "On restricted Hartree–Fock orbitals with a frozen core, in def2-TZVPP, plus MP2's change on going to def2-QZVPP. It isn't extrapolated to a complete basis. Transition metals' outer s and p shells, and the d shells of Ga to Br and In to I, are correlated in these valence bases with no counterpoise correction, which overbinds their saddles and complexes (by up to 26 kJ/mol, or 39%, in a few tests in MP2).", "thermal_terms": "Ideal gases at 1 bar, of rigid rotors with unscaled harmonic vibrations, each in one conformer. The entropy of modes under about 100 cm⁻¹ is damped by Grimme's formula. All the methods share these terms.", "rates": "Transition-state theory from the free reactants over each saddle, with Eckart's tunnelling. That is in series with their meeting, as hard spheres 5 Å across, and with the products' parting, by detailed balance with such a meeting (or for a single product, with its falling apart at kT/h). They're forward rates, in the limit of high pressure, with any complex in a steady state. An error of 10 kJ/mol changes one eightfold at 300 °C. The shared entropies' error can be tenfold too, and isn't in the spread."}, "known_errors": ["Against measurements on small molecules, ωB97M-V missed three of our five marks. Its reaction enthalpies are off by 7 kJ/mol on average (8%) in 27 cases with no transition metal, which passed, and by 20 (24%) in 14 with one, which missed. Its 16 rates of abstraction are off threefold on average, which passed. Its 12 other rates are off twentyfold, and their changes between like cases by 106%, which missed. The worst are its only two of transition metals: Ti(NMe2)4 with NH3 is ten million times too slow, for no known reason, and Fe(CO)4 with H2, which changes spin, 20,000 times too fast. Its 20 activation energies are off by 7 kJ/mol (42%), which missed. In that order CCSD(T), which lacks that Ti case, is off by 6%, 16%, elevenfold, eightfold and 21%. Four more cases have no calculated rate. Nearly all the rates are of silanes and germanes, and none is of Mo, W, Ru, Rh or Ir, nor of an exchange between centres, a silylation, an addition to an oxo or a transfer of O.", "In 47 random cases with a rate, most of them small, a separate search from other random starts gave one over ten times higher in 1 (2%), by 300,000 times, and over ten times lower in 2.", "DFT refines only the potential's lowest saddle for a stage, unless that fails. "], "molecules": {"WOF4": {"spin": "singlet", "charges_e": ["W +1.01"], "dipole_D": 0.39, "symmetry_number": 4}, "H2S": {"spin": "singlet", "reacting_bonds": ["H–S 1.34 Å, order 0.99"], "dipole_D": 1.16, "symmetry_number": 2}, "W(OH)(SH)F4": {"spin": "singlet", "reacting_bonds": ["W–S 2.36 Å, order 1.23", "H–O 0.96 Å, order 0.92"], "charges_e": ["W +0.85"], "dipole_D": 3.34, "symmetry_number": 1}}, "the_parted_bond_in_the_product": "H–S 2.99 Å, order 0.00", "reaction_enthalpy_at_298_K_kJ_mol": {"ωB97M-V": 34.6, "PW6B95-D3(BJ)": 25.0, "PBE0-D3(BJ)": 21.6, "r²SCAN-D4": 16.1, "CCSD(T)": 48.8, "range": "32.7 kJ/mol, 112% of their mean size", "signs": "agree"}, "of_which_zero_point_kJ_mol": 11.6, "reaction_entropy_at_298_K_J_mol_K": -138.3, "ωB97M-V_reaction_free_energy_at_1_bar_kJ_mol": {"100 °C": 86.4, "200 °C": 100.3, "300 °C": 113.9, "400 °C": 127.3}, "paths": [{"whole_spin": "singlet", "tries": 192, "path": "The lowest found. A lower one may exist.", "stages": [{"saddle_between": "the reactants' complex and the product, by descents in DFT", "imaginary_mode_cm-1": "1359i", "enthalpy_over_the_free_reactants_at_298_K_kJ_mol": {"ωB97M-V": 108.7, "PW6B95-D3(BJ)": 103.3, "PBE0-D3(BJ)": 91.7, "r²SCAN-D4": 84.4, "CCSD(T)": 117.0, "range": "32.6 kJ/mol, 32% of their mean size", "signs": "agree"}, "of_which_zero_point_kJ_mol": 0.0, "entropy_at_298_K_J_mol_K": -143.7, "parting": ["H–S 1.68 Å, order 0.48"], "forming": ["W–S 2.59 Å, order 0.74", "H–O 1.19 Å, order 0.46"], "charge_on_the_first_reactants_atoms_e": -0.08, "structure_Å": "W 0.00 0.00 0.00; F 1.24 -1.26 0.53; F -1.10 1.27 -0.77; F 0.82 -0.07 -1.67; F 0.97 1.33 0.83; O -1.21 -0.49 1.20; S -1.40 -1.92 -1.03; H -1.74 -1.30 0.50; H -2.21 -1.09 -1.72"}]}], "rates": {"°C": [100, 200, 300, 400], "log10_rate_constant_cm3_per_molecule_and_s": {"ωB97M-V": [-28.5, -25.4, -23.2, -21.7], "PW6B95-D3(BJ)": [-27.8, -24.8, -22.7, -21.3], "PBE0-D3(BJ)": [-26.1, -23.5, -21.7, -20.4], "r²SCAN-D4": [-25.1, -22.7, -21.0, -19.8], "CCSD(T)": [-29.7, -26.3, -24.0, -22.3], "range": [4.6, 3.6, 3.0, 2.5]}, "ωB97M-V_log10_chance_per_collision": [-19.1, -16.0, -13.9, -12.4], "ωB97M-V_limited_at_300_°C_by": "a saddle", "ωB97M-V_tunnelling_factor_at_the_highest_saddle": [4.1, 2.3, 1.7, 1.5]}, "doubts": ["A single product has to lose its energy in collisions, so at a reactor's low pressure the rate can be far lower, or the product may fall apart in another way."], "run_times": ["search over shapes, conformers and spins, with the learned potential OrbMol-v2, 3 runs (3 to 9 atoms): 6 to 32 s each on 4 vCPUs (AMD EPYC, Intel Xeon).", "ωB97X-D3(BJ) relaxations and vibrations, and single points in four functionals, in PySCF, 2 runs (6 to 9 atoms): 185 to 1,920 s each on 8 vCPUs (AMD EPYC).", "ωB97X-D3(BJ) relaxations and vibrations, and single points in four functionals, in PySCF (3 atoms): 7 s on 4 vCPUs (Intel Xeon).", "search for a reaction's path, with the learned potential OrbMol-v2, 2 runs (9 atoms): 130 to 165 s each on 16 vCPUs (AMD EPYC, Intel Xeon).", "ωB97X-D3(BJ) saddle search and vibrations, and single points in four functionals, in PySCF (9 atoms): 2,311 s on 8 vCPUs (AMD EPYC).", "CCSD(T) in a triple-zeta basis, and MP2 in that and a quadruple-zeta one, in PySCF, 2 runs (9 atoms): 1,005 to 1,046 s each on 16 vCPUs (AMD EPYC).", "CCSD(T) in a triple-zeta basis, and MP2 in that and a quadruple-zeta one, in PySCF (6 atoms): 486 s on 8 vCPUs (AMD EPYC).", "CCSD(T) in a triple-zeta basis, and MP2 in that and a quadruple-zeta one, in PySCF (3 atoms): 4 s on 4 vCPUs (AMD EPYC)."]}